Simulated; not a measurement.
{"reaction": "SiH(N(CH3)2)3 + SiH4 → CH3N(CH3)Si(N(CH3)2)(SiH3)N(CH3)CH3 + H2", "what": "Silylation in the gas: the SiH3 of SiH4 takes the place of H on Si, and that leaves with its H.", "about": "One reaction of two uncharged molecules in the gas. The first is a precursor for atomic layer or chemical vapour deposition, a fragment of one or the product of its earlier exchanges, and the other a co-reactant, etchant, by-product or radical that it may meet. Such reactions run where doses overlap, and are only analogues of those on a surface. The reaction was listed by rule, so the same pair may react faster in another way, and its molecules may never have been made. Each is taken as a monomer, though some, such as BH3 and many of Al's, dimerise. Formulas show which atoms are joined, and no multiple bonds.", "method": {"program": "PySCF 2.15.1, in Gaussian basis sets with density fitting. Elements beyond Kr have scalar-relativistic core potentials, and lighter ones no relativity.", "search": "The learned potential OrbMol-v2 searched each molecule's shapes, conformers and spins. It sought the path from random guesses with the bonds half made, and by drawing the free molecules together, and followed each saddle down on both sides. Isomers of one complex are taken to interconvert freely.", "structures": "The lowest few forms of each molecule and the lowest path's saddles were relaxed in ωB97X-D3(BJ), in def2-TZVP with def2-SVP on C and H. So were that path's intermediates, and the reactants' complex and the deepest one where the potential binds them by over 34 kJ/mol, in one whole spin. That functional also gave the harmonic vibrations (by finite differences), the dipoles, the Mayer bond orders and the Hirshfeld charges, whose free atoms are spherical, spin-restricted Hartree–Fock ones.", "energies": "Single points on those structures in def2-TZVPD, with no counterpoise correction. ωB97M-V is the main method, and each molecule has the spin that is lowest in it. Open shells are unrestricted, and so is a singlet saddle, pair's complex or molecule with a partly filled d shell, where ωB97X-D3(BJ) finds that lower. Those states were tested for stability only in that functional, from which the others start. The d⁰ molecules of Cr, Ru and Os were tested too, unless a doubt says otherwise, but are taken as open shells only where all four functionals prefer that by 8 kJ/mol or more, since exact exchange favours it. Other singlet molecules are restricted and untested. r²SCAN has no exact exchange, and usually puts barriers too low. Spin–orbit coupling is left out, but for the levels of free O, OH and halogen atoms, which are from separate first-order PBE0 runs in our DFT code.", "thermal_terms": "Ideal gases at 1 bar, of rigid rotors with unscaled harmonic vibrations, each in one conformer. The entropy of modes under about 100 cm⁻¹ is damped by Grimme's formula. All the methods share these terms.", "rates": "Transition-state theory from the free reactants over each saddle, with Eckart's tunnelling. That is in series with their meeting, as hard spheres 5 Å across, and with the products' parting, by detailed balance with such a meeting (or for a single product, with its falling apart at kT/h). They're forward rates, in the limit of high pressure, with any complex in a steady state. An error of 10 kJ/mol changes one eightfold at 300 °C. The shared entropies' error can be tenfold too, and isn't in the spread."}, "known_errors": ["Against measurements on small molecules, ωB97M-V missed three of our five marks. Its reaction enthalpies are off by 7 kJ/mol on average (8%) in 27 cases with no transition metal, which passed, and by 20 (24%) in 14 with one, which missed. Its 16 rates of abstraction are off threefold on average, which passed. Its 12 other rates are off twentyfold, and their changes between like cases by 106%, which missed. The worst are its only two of transition metals: Ti(NMe2)4 with NH3 is ten million times too slow, for no known reason, and Fe(CO)4 with H2, which changes spin, 20,000 times too fast. Its 20 activation energies are off by 7 kJ/mol (42%), which missed. In that order CCSD(T), which lacks that Ti case, is off by 6%, 16%, elevenfold, eightfold and 21%. Four more cases have no calculated rate. Nearly all the rates are of silanes and germanes, and none is of Mo, W, Ru, Rh or Ir, nor of an exchange between centres, a silylation, an addition to an oxo or a transfer of O.", "In 47 random cases with a rate, most of them small, a separate search from other random starts gave one over ten times higher in 1 (2%), by 300,000 times, and over ten times lower in 2.", "DFT refines only the potential's lowest saddle for a stage, unless that fails. "], "molecules": {"SiH(N(CH3)2)3": {"spin": "singlet", "reacting_bonds": ["Si–H 1.49 Å, order 0.97"], "charges_e": ["Si +0.41"], "dipole_D": 1.03, "symmetry_number": 3}, "SiH4": {"spin": "singlet", "reacting_bonds": ["H–Si 1.48 Å, order 0.96"], "dipole_D": 0.0, "symmetry_number": 12}, "CH3N(CH3)Si(N(CH3)2)(SiH3)N(CH3)CH3": {"spin": "singlet", "reacting_bonds": ["Si–Si 2.34 Å, order 0.95"], "charges_e": ["Si +0.35"], "dipole_D": 1.64, "symmetry_number": 1}, "H2": {"spin": "singlet", "reacting_bonds": ["H–H 0.76 Å, order 1.00"], "dipole_D": 0.0, "symmetry_number": 2}}, "reaction_enthalpy_at_298_K_kJ_mol": {"ωB97M-V": 24.9, "PW6B95-D3(BJ)": 15.9, "PBE0-D3(BJ)": 11.0, "r²SCAN-D4": 13.8, "range": "13.9 kJ/mol, 85% of their mean size", "signs": "agree"}, "of_which_zero_point_kJ_mol": -11.9, "reaction_entropy_at_298_K_J_mol_K": -12.9, "ωB97M-V_reaction_free_energy_at_1_bar_kJ_mol": {"100 °C": 29.9, "200 °C": 30.9, "300 °C": 31.6, "400 °C": 32.0}, "paths": [{"whole_spin": "singlet", "tries": 200, "path": "The lowest found. A lower one may exist.", "stages": [{"imaginary_mode_cm-1": "1418i", "enthalpy_over_the_free_reactants_at_298_K_kJ_mol": {"ωB97M-V": 283.4, "PW6B95-D3(BJ)": 263.0, "PBE0-D3(BJ)": 252.6, "r²SCAN-D4": 251.7, "range": "31.7 kJ/mol, 12% of their mean size", "signs": "agree"}, "of_which_zero_point_kJ_mol": 3.3, "entropy_at_298_K_J_mol_K": -158.4, "parting": ["Si–H 1.73 Å, order 0.36", "H–Si 1.88 Å, order 0.29"], "forming": ["Si–Si 2.64 Å, order 0.50", "H–H 1.08 Å, order 0.33"], "other_bonds_between_the_two": ["Si–H 1.64 Å, order 0.31", "H–Si 2.95 Å, order 0.13"], "charge_on_the_first_reactants_atoms_e": 0.06, "structure_Å": "C 0.00 0.00 0.00; H 0.97 0.17 0.48; H 0.11 -0.83 -0.73; H -0.71 -0.34 0.78; N -0.48 1.21 -0.64; C -1.86 1.09 -1.07; H -2.26 2.06 -1.37; H -1.96 0.39 -1.92; H -2.49 0.71 -0.25; Si 0.41 2.71 -0.67; H 1.04 4.25 -0.20; N 2.04 2.16 -0.60; C 3.12 2.82 0.09; H 2.74 3.59 0.78; H 3.83 3.31 -0.61; H 3.70 2.09 0.70; C 2.51 1.08 -1.46; H 1.67 0.64 -2.01; H 3.00 0.28 -0.88; H 3.24 1.46 -2.20; N -0.33 3.54 -1.98; C -0.55 4.97 -2.05; H -0.41 5.44 -1.06; H -1.58 5.19 -2.38; H 0.14 5.47 -2.75; C -0.58 2.88 -3.24; H -0.35 1.81 -3.18; H 0.05 3.31 -4.04; H -1.63 2.98 -3.56; Si -0.81 2.91 1.66; H 0.37 3.83 0.53; H -0.78 3.99 2.70; H -0.35 1.66 2.34; H -2.24 2.75 1.26"}]}], "rates": {"°C": [100, 200, 300, 400], "log10_rate_constant_cm3_per_molecule_and_s": {"ωB97M-V": [-53.6, -45.4, -39.9, -35.9], "PW6B95-D3(BJ)": [-50.7, -43.1, -38.0, -34.3], "PBE0-D3(BJ)": [-49.3, -42.0, -37.0, -33.5], "r²SCAN-D4": [-49.1, -41.8, -37.0, -33.5], "range": [4.5, 3.6, 2.9, 2.4]}, "ωB97M-V_log10_chance_per_collision": [-44.2, -36.0, -30.6, -26.7], "ωB97M-V_limited_at_300_°C_by": "a saddle", "ωB97M-V_tunnelling_factor_at_the_highest_saddle": [5.8, 2.5, 1.8, 1.5]}, "run_times": ["search over shapes, conformers and spins, with the learned potential OrbMol-v2, 2 runs (29 to 32 atoms): 83 to 134 s each on 16 vCPUs (AMD EPYC).", "ωB97X-D3(BJ) relaxations and vibrations, and single points in four functionals, in PySCF, 2 runs (29 to 32 atoms): 1,733 to 2,778 s each on 16 vCPUs (AMD EPYC).", "search over shapes, conformers and spins, with the learned potential OrbMol-v2, 2 runs (2 to 5 atoms): 12 to 13 s each on 4 vCPUs (Intel Xeon).", "ωB97X-D3(BJ) relaxations and vibrations, and single points in four functionals, in PySCF, 2 runs (2 to 5 atoms): 8 to 24 s each on 4 vCPUs (AMD EPYC).", "search for a reaction's path, with the learned potential OrbMol-v2, 2 runs (34 atoms): 2,053 to 2,319 s each on 16 vCPUs (AMD EPYC).", "ωB97X-D3(BJ) saddle search and vibrations, and single points in four functionals, in PySCF (34 atoms): 3,530 s on 16 vCPUs (AMD EPYC)."]}